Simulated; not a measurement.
{"series": "Vacancies, alone or with a guest, diffusing along the coincidence interface of C54 TiSi2(001) with N-terminated wurtzite AlN(000-1)", "what_changes": "the moving element", "about": "These values are gathered from the members' own records, and the series may have further members that aren't given here. A pair of members is compared in the methods that have both. The methods disagree on it if two put it in opposite orders, each by more than any stated margin, and it's otherwise too close to tell if one is within that margin. Signs are counted likewise. A percentage is null where the mean size is within the margin. Agreement between methods doesn't show that they're right.", "quantities": [{"quantity": "migration barrier in the easiest direction, in eV", "methods_and_checks": ["r²SCAN forms and saddles in the DFT code, from a learned potential's search, with the other methods as single points on those structures, scaled to their own lattices. They're at 0 K, with one defect in a small periodic cell. Each migration barrier counts from the lowest state in its own cell, so an interface that binds the mover can have a higher one than the crystal and still carry more. A migration barrier leaves out the cost of forming the defect. Antisites weren't sought beside a guest, while one of the host's own defects stands for any small group that was found with that atom less or more. Guests weren't tried inside the liner or cap. This sort missed its lab check, of activation energies along wires' interfaces. Differences between liners or caps were off by 0.39 eV, or 128% of their measured size. Real liners and caps are often amorphous, and ours are crystals. Unlike atoms of the wire have changed places beside the clean interface, so some may lie on the other element's sites. Sites here are named by their atoms in the clean cell. So a guest or vacancy in such an atom's place is really on the other sublattice, and its binding includes that antisite's removal, while the other element in its place restores the crystal's order."], "members": [{"member": "the Si vacancy", "r²SCAN": 1.33, "PBEsol": 1.39, "RPBE": 1.22}, {"member": "S in place of Si, with one Si vacancy", "r²SCAN": 2.15, "PBEsol": 2.31, "RPBE": 1.96}, {"member": "the Ti vacancy", "note": "At the interface its lowest form is Si on Ti and an empty site of Si, which in r²SCAN is 0.72 eV under the lowest listed one with no antisite.", "r²SCAN": 1.67, "PBEsol": 1.52, "RPBE": 1.51}], "agreement": {"margin": 0.05, "all methods": {"on_each_member's_sign": {"agree": 3, "disagree": 0}, "on_each_pair's_order": {"agree": 3, "disagree": 0}}, "PBEsol against r²SCAN": {"on_each_member's_sign": {"agree": 3, "disagree": 0}, "on_each_pair's_order": {"agree": 3, "disagree": 0}, "mean_difference": 0.0233, "mean_absolute_difference_as_percent_of_the_mean_size": 7.2, "mean_absolute_difference_in_changes_between_members_as_percent_of_their_mean_size": 37.8}, "RPBE against r²SCAN": {"on_each_member's_sign": {"agree": 3, "disagree": 0}, "on_each_pair's_order": {"agree": 3, "disagree": 0}, "mean_difference": -0.153, "mean_absolute_difference_as_percent_of_the_mean_size": 8.9, "mean_absolute_difference_in_changes_between_members_as_percent_of_their_mean_size": 9.8}}}, {"quantity": "segregation energy of the lowest state, in eV (negative where it's bound)", "methods_and_checks": ["r²SCAN forms and saddles in the DFT code, from a learned potential's search, with the other methods as single points on those structures, scaled to their own lattices. They're at 0 K, with one defect in a small periodic cell. Each migration barrier counts from the lowest state in its own cell, so an interface that binds the mover can have a higher one than the crystal and still carry more. A migration barrier leaves out the cost of forming the defect. Antisites weren't sought beside a guest, while one of the host's own defects stands for any small group that was found with that atom less or more. Guests weren't tried inside the liner or cap. This sort missed its lab check, of activation energies along wires' interfaces. Differences between liners or caps were off by 0.39 eV, or 128% of their measured size. Real liners and caps are often amorphous, and ours are crystals. Unlike atoms of the wire have changed places beside the clean interface, so some may lie on the other element's sites. Sites here are named by their atoms in the clean cell. So a guest or vacancy in such an atom's place is really on the other sublattice, and its binding includes that antisite's removal, while the other element in its place restores the crystal's order."], "members": [{"member": "the Si vacancy", "r²SCAN": -2.1, "PBEsol": -2.12, "RPBE": -1.86}, {"member": "S in place of Si, with one Si vacancy", "r²SCAN": -2.09, "PBEsol": -2.07, "RPBE": -1.87}, {"member": "the Ti vacancy", "note": "At the interface its lowest form is Si on Ti and an empty site of Si, which in r²SCAN is 0.72 eV under the lowest listed one with no antisite.", "r²SCAN": -2.05, "PBEsol": -1.93, "RPBE": -1.85}], "agreement": {"margin": 0.05, "all methods": {"on_each_member's_sign": {"agree": 3, "disagree": 0}, "on_each_pair's_order": {"agree": 0, "disagree": 0, "too_close_to_tell": 3}}, "PBEsol against r²SCAN": {"on_each_member's_sign": {"agree": 3, "disagree": 0}, "on_each_pair's_order": {"agree": 0, "disagree": 0, "too_close_to_tell": 3}, "mean_difference": 0.04, "mean_absolute_difference_as_percent_of_the_mean_size": 2.6, "mean_absolute_difference_in_changes_between_members_as_percent_of_their_mean_size": null}, "RPBE against r²SCAN": {"on_each_member's_sign": {"agree": 3, "disagree": 0}, "on_each_pair's_order": {"agree": 0, "disagree": 0, "too_close_to_tell": 3}, "mean_difference": 0.22, "mean_absolute_difference_as_percent_of_the_mean_size": 10.6, "mean_absolute_difference_in_changes_between_members_as_percent_of_their_mean_size": null}}}, {"quantity": "migration barrier in the easiest direction less the perfect crystal's, in eV", "methods_and_checks": ["r²SCAN forms and saddles in the DFT code, from a learned potential's search, with the other methods as single points on those structures, scaled to their own lattices. They're at 0 K, with one defect in a small periodic cell. Each migration barrier counts from the lowest state in its own cell, so an interface that binds the mover can have a higher one than the crystal and still carry more. A migration barrier leaves out the cost of forming the defect. Antisites weren't sought beside a guest, while one of the host's own defects stands for any small group that was found with that atom less or more. Guests weren't tried inside the liner or cap. This sort missed its lab check, of activation energies along wires' interfaces. Differences between liners or caps were off by 0.39 eV, or 128% of their measured size. Real liners and caps are often amorphous, and ours are crystals. Unlike atoms of the wire have changed places beside the clean interface, so some may lie on the other element's sites. Sites here are named by their atoms in the clean cell. So a guest or vacancy in such an atom's place is really on the other sublattice, and its binding includes that antisite's removal, while the other element in its place restores the crystal's order."], "members": [{"member": "the Si vacancy", "r²SCAN": 0.94, "PBEsol": 0.91, "RPBE": 0.81}, {"member": "S in place of Si, with one Si vacancy", "r²SCAN": 1.26, "PBEsol": 1.33, "RPBE": 1.08}, {"member": "the Ti vacancy", "note": "At the interface its lowest form is Si on Ti and an empty site of Si, which in r²SCAN is 0.72 eV under the lowest listed one with no antisite.", "r²SCAN": -2.18, "PBEsol": -2.32, "RPBE": -2.06}], "agreement": {"margin": 0.05, "all methods": {"on_each_member's_sign": {"agree": 3, "disagree": 0}, "on_each_pair's_order": {"agree": 3, "disagree": 0}}, "PBEsol against r²SCAN": {"on_each_member's_sign": {"agree": 3, "disagree": 0}, "on_each_pair's_order": {"agree": 3, "disagree": 0}, "mean_difference": -0.0333, "mean_absolute_difference_as_percent_of_the_mean_size": 5.5, "mean_absolute_difference_in_changes_between_members_as_percent_of_their_mean_size": 6.1}, "RPBE against r²SCAN": {"on_each_member's_sign": {"agree": 3, "disagree": 0}, "on_each_pair's_order": {"agree": 3, "disagree": 0}, "mean_difference": -0.0633, "mean_absolute_difference_as_percent_of_the_mean_size": 9.8, "mean_absolute_difference_in_changes_between_members_as_percent_of_their_mean_size": 8.7}}}, {"quantity": "activation energy of that mover's dilute flux in the easiest direction less the perfect crystal's, in eV (with the segregation energy counted)", "methods_and_checks": ["r²SCAN forms and saddles in the DFT code, from a learned potential's search, with the other methods as single points on those structures, scaled to their own lattices. They're at 0 K, with one defect in a small periodic cell. Each migration barrier counts from the lowest state in its own cell, so an interface that binds the mover can have a higher one than the crystal and still carry more. A migration barrier leaves out the cost of forming the defect. Antisites weren't sought beside a guest, while one of the host's own defects stands for any small group that was found with that atom less or more. Guests weren't tried inside the liner or cap. This sort missed its lab check, of activation energies along wires' interfaces. Differences between liners or caps were off by 0.39 eV, or 128% of their measured size. Real liners and caps are often amorphous, and ours are crystals. Unlike atoms of the wire have changed places beside the clean interface, so some may lie on the other element's sites. Sites here are named by their atoms in the clean cell. So a guest or vacancy in such an atom's place is really on the other sublattice, and its binding includes that antisite's removal, while the other element in its place restores the crystal's order."], "members": [{"member": "the Si vacancy", "r²SCAN": -1.16, "PBEsol": -1.21, "RPBE": -1.05}, {"member": "S in place of Si, with one Si vacancy", "r²SCAN": -0.83, "PBEsol": -0.75, "RPBE": -0.8}, {"member": "the Ti vacancy", "note": "At the interface its lowest form is Si on Ti and an empty site of Si, which in r²SCAN is 0.72 eV under the lowest listed one with no antisite.", "r²SCAN": -4.23, "PBEsol": -4.26, "RPBE": -3.92}], "agreement": {"margin": 0.05, "all methods": {"on_each_member's_sign": {"agree": 3, "disagree": 0}, "on_each_pair's_order": {"agree": 3, "disagree": 0}}, "PBEsol against r²SCAN": {"on_each_member's_sign": {"agree": 3, "disagree": 0}, "on_each_pair's_order": {"agree": 3, "disagree": 0}, "mean_difference": 0.0, "mean_absolute_difference_as_percent_of_the_mean_size": 2.6, "mean_absolute_difference_in_changes_between_members_as_percent_of_their_mean_size": 3.8}, "RPBE against r²SCAN": {"on_each_member's_sign": {"agree": 3, "disagree": 0}, "on_each_pair's_order": {"agree": 3, "disagree": 0}, "mean_difference": 0.15, "mean_absolute_difference_as_percent_of_the_mean_size": 7.2, "mean_absolute_difference_in_changes_between_members_as_percent_of_their_mean_size": 8.2}}}]}